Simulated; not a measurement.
{"formula": "In3Al13S21", "space_group": "Cm", "property": "effective masses", "method": {"name": "r²SCAN without spin–orbit coupling or phonons, as the bare bands' conductivity masses, averaged over each edge's carriers at 300 K", "program": "The DFT code and BoltzTraP2 26.3.1", "known_error": "We have no test on bands as narrow as its holes', whose masses depend strongly on the functional, and whose real carriers often hop as small polarons, while in our tests the electrons' masses of 12 semiconductors were 8% off HSE06's."}, "notes": ["A carrier's mass is the harmonic mean over directions.", "The distance to the next band is the least at one k-point, among the states within 0.1 eV of the edge.", "Spin–orbit coupling on its heavy atoms can change the masses markedly.", "Coordinates of k are in the reciprocal axes of the conventional cell.", "The remaining notes are on the crystal's structure and ground state.", "The gap in r²SCAN is typically 20 to 30% too narrow, by our tests."], "values": {"electron_mass_mₑ": 2.5, "electron_masses_by_direction_mₑ": {"along b": 1.7, "at 15° from [10−1]": 2.2, "at 33° from the normal to the ab plane": 5.6}, "electron_density_of_states_mass_mₑ": 2.9, "effective_density_of_conduction_states_at_300_K_per_cm3": 1.2e+20, "conduction_bottom_at": "near k = (0.13, 0, −0.41)", "distance_to_the_next_conduction_band_eV": 0.01, "hole_mass_mₑ": 4.4, "hole_masses_by_direction_mₑ": {"along c": 1.9, "normal to the bc plane": 13, "along b": 15}, "hole_density_of_states_mass_mₑ": 4.4, "effective_density_of_valence_states_at_300_K_per_cm3": 2.3e+20, "valence_top_at": "zone-boundary point k = (0.5, 0.5, −0.5)", "distance_to_the_next_valence_band_eV": 0.04}, "structure": {"cell": {"a": 25.414, "b": 14.998, "c": 9.304, "beta": 103.47}, "sites": [["In", "2a", 0, 0, 0], ["In", "2a", 0.0594, 0, 0.5129], ["In", "2a", 0.2755, 0, 0.5801], ["In", "2a", 0.3516, 0, 0.1586], ["In", "2a", 0.627, 0, 0.3152], ["In", "2a", 0.7593, 0, 0.9954], ["Al", "2a", 0.5812, 0, 0.8566], ["Al", "2a", 0.8884, 0, 0.5281], ["Al", "4b", 0.0116, 0.3713, 0.5149], ["Al", "4b", 0.0236, 0.2504, 0.1981], ["Al", "4b", 0.0851, 0.2662, 0.8666], ["Al", "4b", 0.1429, 0.2535, 0.5306], ["Al", "4b", 0.1546, 0.122, 0.1954], ["Al", "4b", 0.2043, 0.1243, 0.8536], ["Al", "4b", 0.2596, 0.3756, 0.5068], ["Al", "4b", 0.2723, 0.2489, 0.1971], ["Al", "4b", 0.3341, 0.254, 0.8647], ["Al", "4b", 0.389, 0.2656, 0.5297], ["Al", "4b", 0.4, 0.3727, 0.1883], ["Al", "4b", 0.453, 0.1267, 0.8539], ["S", "2a", 0.1133, 0, 0.2514], ["S", "2a", 0.2517, 0, 0.9193], ["S", "2a", 0.5005, 0, 0.9326], ["S", "2a", 0.5568, 0, 0.6022], ["S", "2a", 0.8081, 0, 0.603], ["S", "2a", 0.8665, 0, 0.2726], ["S", "4b", -0.0033, 0.3781, 0.274], ["S", "4b", 0.0055, 0.2525, 0.9404], ["S", "4b", 0.063, 0.2523, 0.6131], ["S", "4b", 0.116, 0.2445, 0.2762], ["S", "4b", 0.1269, 0.1331, 0.9401], ["S", "4b", 0.131, 0.3852, 0.9497], ["S", "4b", 0.18, 0.1229, 0.6085], ["S", "4b", 0.1849, 0.3815, 0.5916], ["S", "4b", 0.2415, 0.3764, 0.2614], ["S", "4b", 0.2437, 0.1213, 0.2714], ["S", "4b", 0.2544, 0.2478, 0.9407], ["S", "4b", 0.3105, 0.2534, 0.6079], ["S", "4b", 0.3659, 0.2479, 0.2782], ["S", "4b", 0.3703, 0.3827, 0.9462], ["S", "4b", 0.3759, 0.1237, 0.9218], ["S", "4b", 0.434, 0.1327, 0.6005], ["S", "4b", 0.4387, 0.3819, 0.6085], ["S", "4b", 0.4904, 0.3787, 0.2557]], "relaxed_in": "r²SCAN", "starting_structure": "a guess, made by putting other elements into another crystal's structure, and relaxing or resizing it with learned potentials"}, "ground_state": {"method": "r²SCAN", "program": "dft", "energy_above_hull_meV_per_atom": 7, "magnetic_order": "none"}, "run_times": {"this_property": ["r²SCAN single point with band energies, 6 runs (74 atoms, 9 k-points): from 21 s (bands at 2 k-points) to 10 min (bands at 320 k-points) on 16 vCPUs (AMD EPYC), summing to 33 min.", "BoltzTraP2, band interpolation and Boltzmann transport (74 atoms, 18 bands, 348 irreducible k-points): 3 s on 4 vCPUs (Intel Xeon).", "Together these used 8.9 vCPU-hours."]}}